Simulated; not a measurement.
{"material": "Pnma Sr₃SiO(010) on P-3m1 GeSb₄Te₇(0001)", "family": "junctions of semiconductors and insulators", "design": {"substrate": "GeSb4Te7", "film": "Sr3SiO", "fit": 1}, "method": "Our DFT code. r²SCAN+rVV10 with PAW at 480 eV and a dipole correction, on two stoichiometric slabs that meet at one interface, in vacuum. A metal's slab is about 12 Å thick, and another's about 18 to 22 Å, or less in the densest crystals. The learned potential PET-MAD, with D3, thins the strained film, relaxes each slab's far face, and searches the placings of a few stored endings. It moves a magnetic metal, and some other magnets, only as a whole, and those thin as a usual metal does. For up to three pairs of endings, DFT then relaxes up to 6 Å on each side of the interface, with the rest of the film rigid, and the same atoms of each slab alone. The values are those of the pair with the highest work of separation less the cost of its two cuts, which is the potential's less what the bare slabs gain in DFT. Band edges are the unstrained bulk crystals' in HSE06, plus spin–orbit shifts from r²SCAN in VASP where an element is as heavy as Cu (in a magnet, only with Se, Br, Te or I). They are lined up by the atoms' potentials in each slab's middle, and followed to the interface along any field there. Where a metal's carriers enter r²SCAN's own bands, they are read just behind the relaxed atoms. The crystals were relaxed once beforehand in VASP's r²SCAN+rVV10, and PET-MAD ranked their faces.", "check_against_measurements": {"summary": "The valence offsets were compared with published measurements on 103 pairs, whatever face was measured, and the conduction offsets on 40, many of them derived from measured gaps. They were 0.91 and 0.93 eV off (root mean square). Half of the valence offsets were within 0.38 eV, but 19 missed by over 1 eV, and the worst by 3.9 eV. Sorted afterwards, those with a face that is said to be made neutral by a partly filled plane, or with a warning of a field, did no better than predicting no change, and those with a gap of over 6 eV were about 1.2 eV off. The work and the dipole are unchecked. About a fifth of the library was added after this comparison: most of its magnets, ordered alloys and semimetals, every crystal of over 24 atoms, and those with Pr, Nd or a noble gas.", "properties": {"valence offset": {"bar": "missed, with a mean error in a change of 0.92 eV, against a bar of 0.35 and 1.76 for predicting no change", "least_change_taken_as_resolved": "0.95 eV"}, "conduction offset": {"bar": "missed, with a mean error in a change of 0.70 eV, against a bar of 0.35 and 1.42 for predicting no change", "least_change_taken_as_resolved": "0.95 eV"}}}, "no_result": "The band edges of bulk GeSb₄Te₇ couldn't be calculated, so no DFT was run on the interface. The electrons did not reach self-consistency.", "run_times": ["r²SCAN+rVV10 potentials and edges of a bulk crystal in our DFT code, 2 runs (12 to 20 atoms): 8 to 17 s each on 16 vCPUs (AMD EPYC).", "HSE06 band edges of a bulk crystal in our DFT code (12 atoms): 36 s on 16 vCPUs (AMD EPYC).", "HSE06 band edges of a bulk crystal in our DFT code (20 atoms): 11 s on 60 vCPUs (AMD EPYC).", "structure search with the learned potential PET-MAD and D3 (270 atoms): 654 s on 16 vCPUs (AMD EPYC)."]}